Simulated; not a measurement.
{"series": "Wet etching by H₂O₂ with HF, as an oxidant, with 3 further water molecules: Ge–SiH₃, with OH or SiH₃ on the centre", "what_changes": "the number of SiH₃ groups on the centre", "about": "These values are gathered from the members' own records, and the series may have further members that aren't given here. A pair of members is compared in the methods that have both. The methods disagree on it if two put it in opposite orders, each by more than any stated margin, and it's otherwise too close to tell if one is within that margin. Signs are counted likewise. A percentage is null where the mean size is within the margin. Agreement between methods doesn't show that they're right.", "quantities": [{"quantity": "the free-energy barrier at 25 °C, in kJ/mol, as the largest rise from the separate reactants, their complex or an intermediate", "methods_and_checks": ["Each cluster is a free molecule, whose name gives the bond that breaks after a dash, or as atoms 1 and 2 of its SMILES, and one step's rate isn't a film's etch rate. The functionals' values are def2-TZVPD single points by PySCF 2.15.1, in SMD water unless another continuum is named, on B3LYP-D4's structures, which a learned potential proposed, and with B3LYP-D4's vibrations. Any CCSD(T) is Psi4 1.11's DLPNO, with MP2's correction to the basis limit and ωB97M-V's solvation. The separate reactants are the cluster alone, and the etchant with its waters, each at 1 mol/L but for water, which is pure. Every method's barrier is along the path whose top is the lowest found by ωB97M-V, though it may start from a minimum beside that path, and every method's highest free energy is on that same path, which needn't be the lowest by the other methods. These calculations missed their check against measurements. ωB97M-V's barriers are 13 kJ/mol (17%) off on average for molecules in water, and order 49 of 53 clearly different pairs rightly, but its differences are about as far off as the measured ones are large. Against films' etch rates it's 27 kJ/mol (30%) off for Si, Ge and their compounds, and 44 (54%) too low for metals' oxides. It orders only 24 of 35 clear pairs of films rightly, and wrongly makes nitride faster than silica in dilute HF, and Ge slower than Si in H₂O₂.", "In our oxidations by peroxides, ωB97M-V is on average 14 kJ/mol (about 12% of the barrier) above CCSD(T) at 100 highest saddles whose O–O is over 1.7 Å, by up to 49, but on average level with it at 292 shorter ones. So a barrier with a long O–O is probably too high, and its choice between two mechanisms with unlike O–O lengths is unreliable.", "The products' complex is the lowest oxidised form that was found, which may lie further steps beyond the last saddle.", "The etchant's parts start together, and the cost of bringing them together from a dilute bath is left out."], "members": [{"member": "Ge(OH)₃–SiH₃", "note": "Oxidation in several steps. Its zero leaves out the coming together of HF and H₂O₂ from a dilute bath, whose free energy is +10 kJ/mol by ωB97M-V at 1 mol/L, from three waters round each.", "ωB97M-V": 84.6, "PBE0-D3(BJ)": 68.4, "r²SCAN-D4": 35.6, "LC-ωPBE-D3(BJ)": 101.3, "ωB97M-V in C-PCM": 89.0}, {"member": "Ge(SiH₃)(OH)₂–SiH₃", "note": "Oxidation in several steps. Its zero leaves out the coming together of HF and H₂O₂ from a dilute bath, whose free energy is +10 kJ/mol by ωB97M-V at 1 mol/L, from three waters round each.", "ωB97M-V": 60.5, "PBE0-D3(BJ)": 58.2, "r²SCAN-D4": 51.0, "LC-ωPBE-D3(BJ)": 96.3, "ωB97M-V in C-PCM": 62.5}, {"member": "Ge(SiH₃)₂(OH)–SiH₃", "note": "Oxidation in several steps. Its zero leaves out the coming together of HF and H₂O₂ from a dilute bath, whose free energy is +10 kJ/mol by ωB97M-V at 1 mol/L, from three waters round each.", "ωB97M-V": 71.4, "PBE0-D3(BJ)": 78.2, "r²SCAN-D4": 66.3, "LC-ωPBE-D3(BJ)": 118.1, "ωB97M-V in C-PCM": 71.9}, {"member": "Ge(SiH₃)₃–SiH₃", "note": "Oxidation in several steps. Its zero leaves out the coming together of HF and H₂O₂ from a dilute bath, whose free energy is +10 kJ/mol by ωB97M-V at 1 mol/L, from three waters round each.", "ωB97M-V": 118.5, "PBE0-D3(BJ)": 105.9, "LC-ωPBE-D3(BJ)": 135.2, "ωB97M-V in C-PCM": 131.6}]}, {"quantity": "the path's highest free energy above the separate reactants at 25 °C, in kJ/mol", "methods_and_checks": ["Each cluster is a free molecule, whose name gives the bond that breaks after a dash, or as atoms 1 and 2 of its SMILES, and one step's rate isn't a film's etch rate. The functionals' values are def2-TZVPD single points by PySCF 2.15.1, in SMD water unless another continuum is named, on B3LYP-D4's structures, which a learned potential proposed, and with B3LYP-D4's vibrations. Any CCSD(T) is Psi4 1.11's DLPNO, with MP2's correction to the basis limit and ωB97M-V's solvation. The separate reactants are the cluster alone, and the etchant with its waters, each at 1 mol/L but for water, which is pure. Every method's barrier is along the path whose top is the lowest found by ωB97M-V, though it may start from a minimum beside that path, and every method's highest free energy is on that same path, which needn't be the lowest by the other methods. These calculations missed their check against measurements. ωB97M-V's barriers are 13 kJ/mol (17%) off on average for molecules in water, and order 49 of 53 clearly different pairs rightly, but its differences are about as far off as the measured ones are large. Against films' etch rates it's 27 kJ/mol (30%) off for Si, Ge and their compounds, and 44 (54%) too low for metals' oxides. It orders only 24 of 35 clear pairs of films rightly, and wrongly makes nitride faster than silica in dilute HF, and Ge slower than Si in H₂O₂.", "In our oxidations by peroxides, ωB97M-V is on average 14 kJ/mol (about 12% of the barrier) above CCSD(T) at 100 highest saddles whose O–O is over 1.7 Å, by up to 49, but on average level with it at 292 shorter ones. So a barrier with a long O–O is probably too high, and its choice between two mechanisms with unlike O–O lengths is unreliable.", "The products' complex is the lowest oxidised form that was found, which may lie further steps beyond the last saddle.", "The etchant's parts start together, and the cost of bringing them together from a dilute bath is left out."], "members": [{"member": "Ge(OH)₃–SiH₃", "ωB97M-V": 48.9, "PBE0-D3(BJ)": 56.1, "r²SCAN-D4": 35.6, "LC-ωPBE-D3(BJ)": 101.0, "ωB97M-V in C-PCM": 56.5}, {"member": "Ge(SiH₃)(OH)₂–SiH₃", "ωB97M-V": 60.5, "PBE0-D3(BJ)": 58.2, "r²SCAN-D4": 51.0, "LC-ωPBE-D3(BJ)": 96.3, "ωB97M-V in C-PCM": 62.5}, {"member": "Ge(SiH₃)₂(OH)–SiH₃", "ωB97M-V": 71.4, "PBE0-D3(BJ)": 78.2, "r²SCAN-D4": 66.3, "LC-ωPBE-D3(BJ)": 118.1, "ωB97M-V in C-PCM": 71.9}, {"member": "Ge(SiH₃)₃–SiH₃", "ωB97M-V": 118.5, "PBE0-D3(BJ)": 105.9, "LC-ωPBE-D3(BJ)": 135.2, "ωB97M-V in C-PCM": 131.6}]}]}